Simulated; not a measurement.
{"formula": "Fr3H2F", "space_group": "Immm", "property": "relaxed structure and formation energy", "method": {"name": "r²SCAN+rVV10", "program": "dft", "known_error": "On compounds with a large volume per atom in our tests, it missed measured formation enthalpies by 0.06 eV per atom and volumes by 1.7% on average."}, "notes": ["A learned potential took the relaxation's first steps, and DFT finished it. No distortion of lower symmetry was looked for, except any that an order of spins or orbitals brings, so the crystal may be unstable against one.", "The values with spin–orbit coupling rest on a further run, with no atom moved. All the others leave it out.", "The hull is built from a list of measured and predicted phases of these elements, in the same method. Most of those were relaxed by a learned potential and then loosely by DFT, which in a few left the potential's cell as it was.", "The formation energy leaves out zero-point energy, which matters with so much hydrogen.", "A label such as Fr1 counts that element's sites, in the structure's order.", "The formation energy is relative to bcc Fr (a calculated form, as the solid has never been made), H₂ molecules and F₂ molecules.", "Our list of phases has no other structure of this formula, so none was compared.", "Nearly all the compounds of Fr from which the hull is built are copies of like elements' compounds, so a missing competing phase is likelier than usual.", "Francium has no stable isotope, so this crystal is radioactive.", "The gap in r²SCAN+rVV10 is typically 20 to 30% too narrow, by our tests."], "structure": {"cell": {"a": 4.415, "b": 6.27, "c": 13.389}, "sites": [["Fr", "2a", 0, 0, 0], ["Fr", "4i", 0, 0, 0.3416], ["H", "4j", 0.5, 0, 0.1683], ["F", "2d", 0.5, 0, 0.5]], "relaxed_in": "r²SCAN+rVV10", "before_relaxation": {"source": "a guess, made by putting other elements into another crystal's structure, with its cell estimated from like compounds, by learned potentials and a fit to DFT's volumes", "space_group": "Immm", "cell": {"a": 4.501, "b": 6.377, "c": 13.541}, "sites": [["Fr", "2a", 0, 0, 0], ["Fr", "4i", 0, 0, 0.3418], ["H", "4j", 0.5, 0, 0.1682], ["F", "2d", 0.5, 0, 0.5]]}}, "values": {"formation_energy_eV_per_atom": -1.091, "energy_above_hull_meV_per_atom": 3, "band_gap_eV": 2.72, "gap_is_direct": false, "least_direct_gap_eV": 2.76, "density_g_per_cm3": 6.18, "volume_Å3_per_atom": 30.89, "magnetic_order": "none", "formation_energy_with_spin_orbit_eV_per_atom": -1.096, "band_gap_with_spin_orbit_eV": 2.71, "least_direct_gap_with_spin_orbit_eV": 2.75, "dimensions_of_bonding": 3, "is_polar": false, "nearest_neighbours_Å": {"Fr–F": 3.06, "Fr–H": 3.14}, "neighbours": {"Fr1": "2 F at 3.14 Å (F–Fr–F 180°) and 4 H at 3.15 Å [FrF₂H₄ octahedron]", "Fr2": "2 F at 3.06 Å (F–Fr–F 92°) and 4 H (2 at 3.14 and 2 at 3.20 Å) [FrF₂H₄ octahedron]", "H": "6 Fr (2 at 3.14, 2 at 3.15 and 2 at 3.20 Å)", "F": "6 Fr (4 at 3.06 and 2 at 3.14 Å)"}, "lowest_mixture_of_other_formulas": [{"formula": "FrH", "space_group": "Fm-3m", "share_of_atoms": 0.667, "formation_energy_eV_per_atom": -0.226, "structure_is_by_analogy": true}, {"formula": "FrF", "space_group": "Fm-3m", "share_of_atoms": 0.333, "formation_energy_eV_per_atom": -2.829, "structure_is_by_analogy": true}], "energy_above_that_mixture_meV_per_atom": 3}, "notes_on_the_results": {"notes": ["The relaxed crystal is itself among the listed phases, one built by analogy with a form of Cs₃H₂F.", "No moments survive from a start with parallel spins.", "The band gap is indirect, from the zone-boundary point k = (0.5, 0.5, 0.5) to the zone-boundary point k = (0, 0.5, 0.5). The least direct gap lies at the zone-boundary point k = (0.5, 0.5, 0). Here k is in the reciprocal axes of the conventional cell."]}, "run_times": {"relaxation_and_ground_state": ["The learned potential PET-MAD, first guess at the structure, which DFT may not use (6 atoms): 13 s on 4 vCPUs (AMD EPYC).", "r²SCAN+rVV10 single point, 3 runs (6 atoms): from 16 s (48 k-points) to 66 s (48 k-points, spin-polarised) on 4 vCPUs (Intel Xeon), summing to 2.2 min.", "r²SCAN+rVV10 relaxation (6 atoms, 48 k-points, 6 steps): 53 s on 4 vCPUs (Intel Xeon).", "r²SCAN+rVV10 single point with band energies, 2 runs (6 atoms, 48 k-points): 39 s (bands at 23 k-points) and 50 s (bands at 78 k-points) on 4 vCPUs (Intel Xeon).", "r²SCAN+rVV10+SOC single point with band energies (6 atoms, 48 k-points, bands at 10 k-points): 51 s on 4 vCPUs (Intel Xeon).", "Together these used 23 vCPU-minutes."]}}